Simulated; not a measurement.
{"material": "Pm-3m HfRu(110) on Pnma NaMgF₃(001)", "family": "metals on semiconductors and insulators", "design": {"substrate": "NaMgF3", "film": "HfRu", "fit": 1}, "method": "One abrupt interface between two stoichiometric slabs in vacuum, at 0 K, with the film strained to the substrate. Indices are on the axes of each space group's standard setting. Each crystal was relaxed beforehand in r²SCAN+rVV10 in VASP. The learned potential PET-MAD ranked its faces and endings, and with D3 chose the arrangement, and but for magnetic metals and some other magnets set the film's thinning and inner displacements and each slab's far face, which DFT holds as they are. r²SCAN+rVV10 in our DFT code (PAW, 480 eV, dipole correction) relaxed up to 6 Å on each side of the interface, and the same atoms of each slab alone, for up to three pairs of endings. The values are those of the pair with the highest work of separation less the cost of its two cuts, which is the potential's less what the bare slabs gain in DFT. Band edges are those of the unstrained bulk crystals in HSE06, plus any spin–orbit shift from r²SCAN in VASP, lined up by the atoms' potentials in each slab's middle, and followed to the interface along any field there.", "check_against_measurements": {"summary": "The barriers were compared with published measurements on 249 pairs, whatever face was measured and with a pair's two barriers related by its measured gap, and were 0.45 eV off for electrons and 0.53 for holes (root mean square), with the largest misses on wide gaps. Their differences between two substrates under one metal beat predicting none, though for electrons only narrowly without the gaps of over 5 eV, but those between two metals on one substrate didn't: they were 0.44 eV off against 0.38, though 70% of those measured at 0.2 eV or more had the right sign. The works were compared with those of 62 pairs, mostly from liquid drops on ceramics or glass and then raised by 28% (the median by which the solid metals' calculated surface energies exceed their liquids' measured surface tensions), and were 0.76 J/m² too high on average, most of all on nitrides, SiC and diamond, and their differences were worse than predicting none (1.04 against 0.54 J/m²). The dipole is unchecked. Where two metals' barriers were calculated to differ by 0.65 eV or more, the measured difference was typically a third of that, so a ranking of metals is the calculation's, and may not hold in real contacts. The 25 electron barriers that were calculated at 0.6 eV or less, with 1.5 eV or more for holes, were 0.5 eV too low on average. About a fifth of the library was added after this comparison: most of its magnets, ordered alloys and semimetals, every crystal of over 24 atoms, and those with Pr, Nd or a noble gas. Eleven electron barriers with those metals, seven of them Cr's, were then 0.77 eV off, or 0.43 without Cr on BN, which was 2.2 eV too low. Three more were stopped unfinished.", "properties": {"electron barrier": {"bar": "missed, with an error in a change of substrate of 0.63 eV, against a bar of 0.40 and 1.31 for predicting no change", "least_change_taken_as_resolved": "0.65 eV"}, "hole barrier": {"bar": "missed, with an error in a change of substrate of 0.80 eV, against a bar of 0.40 and 1.71 for predicting no change", "least_change_taken_as_resolved": "0.8 eV"}}, "failed": {"a barrier's change between two metals on one substrate": "an error of 0.44 eV, against a bar of 0.40 and 0.38 for predicting no change", "work of separation": "an error in a change of 1.04 J/m², against a bar of 0.45 and 0.54 for predicting no change"}}, "known_limit": "Against measurements of liquid metals on crystals with a gap, this method's works of separation did worse than predicting no change. They are those of ideal, clean faces, and can be many times the measured ones, above all on diamond, SiC and nitrides.", "warnings": ["Nothing tests how far the two crystals would react in time, or whether this interface could be grown. Other faces, endings or oxygen contents can give very different values."], "substrate": {"formula": "NaMgF3", "space_group": "Pnma", "lattice_lengths_A": [5.442, 7.553, 5.269], "face": "(001)", "cells_in_the_ending": 1, "outer_planes_before_relaxing": "F₂, F at 0.5 Å, Na₂Mg₂ at 1.0 Å, F at 1.6 Å", "on_the_relaxed_bare_face": "each element's outermost atom lies at a depth of 0.0 Å for F, 0.5 Å for Na and 0.9 Å for Mg", "hse06_gap_eV": 9.61, "r2scan_rvv10_gap_without_spin_orbit_coupling_eV": 8.16, "spin_orbit_coupling_included": false, "bare_ionisation_energy_eV": 10.28, "bare_electron_affinity_eV": 0.67}, "film": {"formula": "HfRu", "space_group": "Pm-3m", "lattice_lengths_A": [3.219, 3.219, 3.219], "face": "(110)", "cells_in_the_ending": 1, "outer_planes_before_relaxing": "HfRu, HfRu at 2.3 Å", "on_the_relaxed_bare_face": "each element's outermost atom lies at a depth of 0.0 Å for Hf and 0.2 Å for Ru", "note": "The lattice lengths are the unstrained crystal's, and the bare levels the strained film's.", "bare_work_function_eV": 4.58}, "fit": "3 cells of HfRu(110) on 1 of NaMgF₃(001), with [1-11] along [100], in 41.1 Å² and 106 atoms; the film is strained by −2.4% and −4.2% in the plane and +2.7% along its normal", "values": {"electron_barrier_eV": 2.59, "hole_barrier_eV": 7.02, "work_of_separation_J_per_m2": 1.2, "shortest_distance_across_A": 2.1, "interface_dipole_eV": 1.31}, "standard_errors": {}, "definitions": {"electron_barrier_eV": "The substrate's conduction edge less the Fermi level.", "hole_barrier_eV": "The Fermi level less the substrate's valence edge.", "work_of_separation_J_per_m2": "The energy to part the interface into two relaxed slabs, with the film still strained.", "shortest_distance_across_A": "The shortest distance between an atom of the substrate and one of the film.", "interface_dipole_eV": "How far joining raises the film's levels against the substrate's, from where a common vacuum level puts them."}, "search": ["the learned potential PET-MAD, with D3's dispersion, relaxed 32 placings, and has a work of separation of 1.50 J/m² for this one", "NaMgF₃ ends, before relaxing and in one cell of its face, in F₂, F at 0.5 Å, Na₂Mg₂ at 1.0 Å, F at 1.6 Å", "HfRu ends, before relaxing and in one cell of its face, in HfRu, HfRu at 2.3 Å"], "other_endings": [], "bonding": "shortest distance across 2.10 Å (Hf–F, the film's atom first); contacts within 1.17 times their covalent radii and 0.7 Å of both atoms' shortest: Hf–F 7.3 per nm² at 2.10–2.30 Å, Ru–Mg 4.9 per nm² at 3.02–3.34 Å, Ru–Na 4.9 per nm² at 3.12–3.55 Å", "structure": {"cell_A": [[5.442, 0.0, 0.0], [0.0, 7.553, 0.0], [0.0, 0.0, 44.8]], "symbols": "F F F Na Mg Mg Na F F F F F F Na Mg Mg Na F F F F F F Na Mg Mg Na F F F F F F Na Mg Mg Na F F F F F F Na Mg Mg Na F F F F F F Na Mg Mg Na F F F F F F Na Mg Mg Na F F F Hf Ru Hf Ru Hf Ru Hf Ru Hf Ru Hf Ru Hf Ru Hf Ru Hf Ru Hf Ru Hf Ru Hf Ru Hf Ru Hf Ru Hf Ru Hf Ru Hf Ru Hf Ru", "substrate_atoms": 70, "positions_from_the_learned_potential_A": [[1.72, 3.71, 6.65], [1.72, 0.08, 6.65], [5.17, 5.67, 6.98], [2.77, 1.89, 7.42], [0.09, 7.49, 7.6], [0.09, 3.84, 7.6], [2.76, 5.67, 7.16], [5.14, 1.89, 7.57], [3.81, 4.05, 8.56], [3.81, 7.28, 8.56], [0.99, 4.09, 9.27], [0.99, 7.24, 9.27], [2.5, 1.89, 9.68], [5.12, 5.67, 10.19], [2.7, 0.0, 10.19], [2.7, 3.78, 10.19], [0.24, 1.89, 10.27], [2.88, 5.67, 10.68], [4.32, 3.4, 11.27], [4.32, 0.38, 11.27], [1.62, 3.4, 11.81], [1.62, 0.38, 11.81], [0.17, 5.66, 12.35], [3.02, 1.89, 12.79], [0.0, 0.0, 12.86], [0.0, 3.78, 12.86], [2.43, 5.66, 12.94], [5.27, 1.89, 13.37], [3.82, 4.16, 13.91], [3.82, 7.17, 13.91], [1.1, 4.16, 14.45], [1.1, 7.17, 14.45], [2.55, 1.89, 14.99], [5.15, 5.66, 15.42], [2.72, 0.0, 15.5], [2.72, 3.78, 15.5], [0.3, 1.89, 15.57], [2.89, 5.66, 16.01], [4.34, 3.4, 16.55], [4.34, 0.38, 16.55], [1.62, 3.4, 17.08], [1.62, 0.38, 17.08], [0.17, 5.66, 17.62], [3.02, 1.89, 18.06], [0.0, 0.0, 18.13], [0.0, 3.78, 18.13], [2.43, 5.66, 18.21], [5.27, 1.89, 18.64], [3.84, 4.12, 19.25], [3.82, 7.18, 19.19], [1.07, 4.13, 19.77], [1.1, 7.18, 19.74], [2.51, 1.9, 20.32], [5.11, 5.69, 20.6], [2.73, 0.02, 20.76], [2.69, 3.77, 20.82], [0.22, 1.99, 20.82], [2.9, 5.67, 21.23], [4.21, 3.34, 22.02], [4.37, 0.43, 21.8], [1.53, 3.45, 22.48], [1.65, 0.31, 22.43], [0.11, 5.64, 22.84], [2.88, 1.87, 23.51], [0.0, 7.5, 23.38], [5.32, 3.85, 23.55], [2.32, 5.72, 23.29], [5.35, 1.85, 24.01], [3.47, 4.27, 24.49], [3.72, 7.12, 24.16], [0.27, 5.58, 38.15], [4.8, 0.54, 37.88], [3.9, 6.83, 35.76], [1.17, 6.83, 35.71], [0.27, 5.57, 33.38], [4.8, 0.54, 33.38], [3.9, 6.83, 31.04], [1.18, 6.83, 31.07], [0.26, 5.58, 28.65], [4.81, 0.53, 28.73], [3.87, 6.88, 26.22], [1.18, 6.79, 26.49], [2.08, 0.54, 38.15], [1.18, 3.05, 37.88], [0.27, 1.8, 35.76], [2.99, 1.79, 35.71], [2.08, 0.54, 33.38], [1.17, 3.06, 33.38], [0.27, 1.79, 31.04], [2.98, 1.8, 31.06], [2.08, 0.52, 28.69], [1.16, 3.06, 28.71], [0.3, 1.76, 26.2], [3.01, 1.76, 26.64], [3.9, 3.06, 38.15], [2.99, 5.57, 37.88], [2.08, 4.32, 35.76], [4.8, 4.31, 35.71], [3.89, 3.06, 33.38], [2.99, 5.57, 33.38], [2.08, 4.32, 31.03], [4.8, 4.31, 31.06], [3.91, 3.04, 28.71], [3.0, 5.55, 28.7], [2.13, 4.27, 26.28], [4.89, 4.26, 26.49]], "relaxed_positions_A": [[1.72, 3.71, 6.65], [1.72, 0.08, 6.65], [5.17, 5.67, 6.98], [2.77, 1.89, 7.42], [0.09, 7.49, 7.6], [0.09, 3.84, 7.6], [2.76, 5.67, 7.16], [5.14, 1.89, 7.57], [3.81, 4.05, 8.56], [3.81, 7.28, 8.56], [0.99, 4.09, 9.27], [0.99, 7.24, 9.27], [2.5, 1.89, 9.68], [5.12, 5.67, 10.19], [2.7, 0.0, 10.19], [2.7, 3.78, 10.19], [0.24, 1.89, 10.27], [2.88, 5.67, 10.68], [4.32, 3.4, 11.27], [4.32, 0.38, 11.27], [1.62, 3.4, 11.81], [1.62, 0.38, 11.81], [0.17, 5.66, 12.35], [3.02, 1.89, 12.79], [0.0, 0.0, 12.86], [0.0, 3.78, 12.86], [2.43, 5.66, 12.94], [5.27, 1.89, 13.37], [3.82, 4.16, 13.91], [3.82, 7.17, 13.91], [1.1, 4.16, 14.45], [1.1, 7.17, 14.45], [2.55, 1.89, 14.99], [5.15, 5.66, 15.42], [2.72, 0.0, 15.5], [2.72, 3.78, 15.5], [0.3, 1.89, 15.57], [2.89, 5.66, 16.01], [4.34, 3.4, 16.55], [4.34, 0.38, 16.55], [1.62, 3.4, 17.08], [1.62, 0.38, 17.08], [0.17, 5.66, 17.62], [3.02, 1.89, 18.06], [0.0, 0.0, 18.13], [0.0, 3.78, 18.13], [2.43, 5.66, 18.21], [5.27, 1.89, 18.64], [3.82, 4.13, 19.21], [3.82, 7.18, 19.16], [1.08, 4.14, 19.74], [1.11, 7.17, 19.71], [2.51, 1.9, 20.28], [5.13, 5.69, 20.65], [2.74, 0.03, 20.77], [2.68, 3.76, 20.82], [0.25, 1.97, 20.86], [2.89, 5.67, 21.22], [4.24, 3.36, 21.95], [4.4, 0.39, 21.77], [1.51, 3.42, 22.43], [1.64, 0.35, 22.39], [0.14, 5.64, 22.83], [2.89, 1.87, 23.53], [0.03, 7.5, 23.41], [5.3, 3.85, 23.55], [2.34, 5.72, 23.3], [5.29, 1.87, 24.0], [3.44, 4.2, 24.43], [3.74, 7.12, 24.16], [0.28, 5.57, 38.14], [4.82, 0.53, 37.88], [3.91, 6.83, 35.76], [1.19, 6.82, 35.71], [0.28, 5.57, 33.38], [4.81, 0.53, 33.38], [3.91, 6.82, 31.03], [1.19, 6.82, 31.07], [0.28, 5.58, 28.66], [4.82, 0.53, 28.75], [3.88, 6.87, 26.23], [1.18, 6.81, 26.47], [2.09, 0.53, 38.14], [1.19, 3.05, 37.88], [0.28, 1.79, 35.76], [3.0, 1.79, 35.71], [2.09, 0.53, 33.38], [1.18, 3.05, 33.38], [0.28, 1.79, 31.05], [3.0, 1.79, 31.07], [2.08, 0.52, 28.69], [1.18, 3.06, 28.74], [0.29, 1.77, 26.22], [2.99, 1.76, 26.65], [3.91, 3.05, 38.14], [3.0, 5.57, 37.88], [2.09, 4.31, 35.76], [4.81, 4.31, 35.71], [3.91, 3.05, 33.38], [3.0, 5.57, 33.38], [2.09, 4.31, 31.03], [4.82, 4.31, 31.07], [3.93, 3.04, 28.72], [3.01, 5.55, 28.73], [2.14, 4.29, 26.32], [4.91, 4.26, 26.51]], "largest_force_eV_per_A": 0.044}, "run_times": ["structure search with the learned potential PET-MAD and D3 (106 atoms): 296 s on 16 vCPUs (AMD EPYC).", "r²SCAN+rVV10 potentials and edges of a bulk crystal in our DFT code (20 atoms): 5 s on 16 vCPUs (AMD EPYC).", "HSE06 band edges of a bulk crystal in our DFT code (20 atoms): 13 s on 16 vCPUs (AMD EPYC).", "r²SCAN+rVV10 relaxation of a slab in our DFT code, 3 runs (36 to 106 atoms): 24 to 381 s each on 16 vCPUs (AMD EPYC).", "r²SCAN+rVV10 single point of a slab in our DFT code, 3 runs (36 to 106 atoms): 26 to 215 s each on 16 vCPUs (AMD EPYC, Intel Xeon)."]}